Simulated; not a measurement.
{"formula": "TlGaSiO4", "space_group": "P31c", "property": "orbital make-up of the electronic states", "method": {"name": "r²SCAN, with Löwdin's projections of the states", "program": "our DFT code", "known_error": "In our tests on 61 crystals, our DFT code and VASP agreed within 0.05 eV on a centre and 1 point on a share nine times in ten, but another choice of orbitals often changes a share by 10 to 60% of itself, and typically moves a centre by 0.1 eV, or by 0.3 for an early metal's d and 0.7 for a metal's p."}, "notes": ["Our DFT code projects the states on free atoms' orbitals, made orthogonal by Löwdin's method, and our own script averages over energy, so counts and shares are approximate.", "A shell's centre is the mean energy of the middle 80% of its filled states, over all its element's atoms, and its marks are the means around their 10% and 90% points. Its count includes its share of the bonds, so a formally empty shell has one too.", "What a shell has below the lowest energy that is counted, as in the 2s bands of N, O and F, is left out, so its count can be short.", "Energies are from the valence-band top, and states are counted down to −12 eV, or −17 for Tl 6s and Ga 4s. A shell may have gaps between its marks, so its centre is a mean and needn't be a level. Weight in a distant band can pull a mark far out, and the centre too.", "The shares of the highest filled and the lowest empty state are means over any states that are degenerate with them. Those within 0.3 eV can differ, since a flatter band nearby can outweigh that state.", "The rest of the states lies in shells that aren't named, such as most elements' outer s, or in no orbital, as between the atoms.", "These states are calculated without spin–orbit coupling, which would split Tl 6p.", "The remaining notes are on the crystal's structure and ground state.", "The gap in r²SCAN is typically 20 to 30% too narrow, by our tests.", "With spin–orbit coupling a gap in r²SCAN is usually too narrow, so it needn't be nearer the real one than the gap without."], "values": {"filled_shells": {"Tl 6s": {"electrons_per_atom": 1.9, "centre_eV": -2.3, "lower_mark_eV": -4.6, "upper_mark_eV": -0.2}, "Tl 6p": {"electrons_per_atom": 0.4, "centre_eV": -2.33, "lower_mark_eV": -4.2, "upper_mark_eV": -0.9}, "Ga 4s": {"electrons_per_atom": 0.4, "centre_eV": -6.79, "lower_mark_eV": -7.8, "upper_mark_eV": -4.1}, "Ga 4p": {"electrons_per_atom": 0.8, "centre_eV": -4.23, "lower_mark_eV": -5.9, "upper_mark_eV": -1.8}, "Si 3p": {"electrons_per_atom": 0.9, "centre_eV": -4.16, "lower_mark_eV": -5.9, "upper_mark_eV": -2.1}, "O 2p": {"electrons_per_atom": 5.1, "centre_eV": -2.5, "lower_mark_eV": -5.8, "upper_mark_eV": -0.6}}, "shares_within_0.3_eV_of_the_valence_band_top_percent": {"O 2p": 69, "Tl 6s": 28, "Ga 4p": 1, "Tl 6p": 1, "the rest": 2}, "shares_within_0.3_eV_of_the_conduction_band_bottom_percent": {"Tl 6p": 70, "O 2p": 9, "Ga 4p": 4, "Ga 4s": 3, "Si 3p": 1, "Tl 6s": 1, "the rest": 13}, "shares_of_the_highest_filled_state_percent": {"O 2p": 75, "Tl 6s": 24, "the rest": 1}, "shares_of_the_lowest_empty_state_percent": {"Tl 6p": 71, "O 2p": 9, "Ga 4p": 4, "Ga 4s": 2, "Si 3p": 1, "the rest": 13}}, "structure": {"cell": {"a": 5.263, "c": 8.989}, "sites": [["Tl", "2a", 0, 0, 0], ["Ga", "2b", "1/3", "2/3", 0.2004], ["Si", "2b", "1/3", "2/3", 0.8173], ["O", "2b", "1/3", "2/3", 0.9976], ["O", "6c", 0.0238, 0.3933, 0.7598]], "relaxed_in": "r²SCAN", "starting_structure": "a guess, made by putting other elements into another crystal's structure, and relaxing or resizing it with learned potentials"}, "ground_state": {"method": "r²SCAN", "program": "our DFT code", "energy_above_hull_meV_per_atom": 0, "magnetic_order": "none"}, "run_times": {"this_property": ["Our DFT code, r²SCAN single point with density of states (14 atoms, 108 k-points, 1,008-point k-mesh for the density of states): 19 s on 16 vCPUs (AMD EPYC)."]}}